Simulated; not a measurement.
{"formula": "Sr8CrRh3O16", "space_group": "I-42m", "property": "orbital make-up of the electronic states", "method": {"name": "r²SCAN, with Löwdin's projections of the states", "program": "our DFT code", "known_error": "In our tests on 61 crystals, our DFT code and VASP agreed within 0.05 eV on a centre and 1 point on a share nine times in ten, but another choice of orbitals often changes a share by 10 to 60% of itself, and typically moves a centre by 0.1 eV, or by 0.3 for an early metal's d and 0.7 for a metal's p."}, "notes": ["Our DFT code projects the states on free atoms' orbitals, made orthogonal by Löwdin's method, and our own script averages over energy, so counts and shares are approximate.", "A shell's centre is the mean energy of the middle 80% of its filled states, over all its element's atoms, and its marks are the means around their 10% and 90% points. Its count includes its share of the bonds, so a formally empty shell has one too.", "What a shell has below the lowest energy that is counted, as in the 2s bands of N, O and F, is left out, so its count can be short.", "Energies are from the Fermi level, and states are counted down to −12 eV. A shell may have gaps between its marks, so its centre is a mean and needn't be a level. Weight in a distant band can pull a mark far out, and the centre too.", "Densities of states are of both spins, and are converged to about 5%, except beside narrow peaks and in dips. Those at the Fermi level are averaged over about 0.1 eV, so beside a steep edge they take in its tail.", "The rest of the states lies in shells that aren't named, such as most elements' outer s, or in no orbital, as between the atoms. Most metals' empty p shells aren't projected on, so their neighbours' counts and shares take in part of that weight.", "The empty d shell of Sr is projected on for the shares, and not for the counts.", "The d shell of Sr is wide enough to take in part of the neighbours' states, so its weight at the Fermi level can be too high.", "The remaining notes are on the crystal's structure and ground state.", "Without a U, r²SCAN can turn an insulating oxide or halide with moments into a metal.", "r²SCAN can give a metal moments that are too large, or that the real one lacks, and can choose the wrong order."], "caution": "The crystal's structure or ground state is in some doubt; see the notes after the results.", "values": {"filled_shells": {"Cr 3d": {"electrons_per_atom": 4.0, "centre_eV": -3.29, "lower_mark_eV": -6.0, "upper_mark_eV": -0.3}, "Rh 4d": {"electrons_per_atom": 6.9, "centre_eV": -3.68, "lower_mark_eV": -6.6, "upper_mark_eV": -0.4}, "O 2p": {"electrons_per_atom": 5.1, "centre_eV": -3.02, "lower_mark_eV": -5.8, "upper_mark_eV": -1.1}}, "states_at_the_fermi_level_per_eV_per_atom": 0.37, "mean_states_per_eV_per_atom_in_ranges_from_the_fermi_level": {"−1.5 to 0 eV": 0.48, "−0.3 to 0 eV": 0.36, "0 to 0.3 eV": 0.32, "0 to 1.5 eV": 0.12}, "shares_at_the_fermi_level_percent": {"Rh 4d": 43, "O 2p": 37, "Cr 3d": 13, "Sr 4d": 3, "the rest": 3}, "states_at_the_fermi_level_per_eV_per_atom_of_its_element": {"Sr 4d": 0.042, "Cr 3d": 1.39, "Rh 4d": 1.46, "O 2p": 0.24}}, "structure": {"cell": {"a": 5.422, "c": 25.613}, "sites": [["Sr", "4e", 0, 0, 0.1743], ["Sr", "4e", 0, 0, 0.3247], ["Sr", "8h", 0, 0.5, 0.0721], ["Cr", "2a", 0, 0, 0], ["Rh", "2b", 0, 0, 0.5], ["Rh", "4d", 0, 0.5, 0.25], ["O", "4e", 0, 0, 0.0776], ["O", "4e", 0, 0, 0.42], ["O", "8h", 0, 0.5, 0.1693], ["O", "8i", 0.2003, 0.2003, 0.2497], ["O", "8i", 0.2455, 0.2455, 0]], "relaxed_in": "r²SCAN", "starting_structure": "a guess, made by putting other elements into another crystal's structure, and relaxing or resizing it with learned potentials"}, "ground_state": {"method": "r²SCAN", "program": "our DFT code", "energy_above_hull_meV_per_atom": 5, "magnetic_order": "ferrimagnetic", "kind_of_order_is_decided_in_this_method": false}, "notes_on_the_results": {"notes": ["Within 1.5 eV of the Fermi level the density of states, per eV and atom and averaged over about 0.1 eV, is highest (0.96) at the lower end of that range. Within 1.5 eV of the Fermi level it is lowest (0.009) at +0.80 eV.", "The remaining notes are on the crystal's structure and ground state.", "The magnetic order is undecided, since the lowest states are too close to rank with confidence.", "The ground state leaves out spin–orbit coupling, which is strong on Rh, and can change or remove the moments, and with them the order and any gap."]}, "run_times": {"this_property": ["Our DFT code, r²SCAN single point with density of states, 2 runs (28 atoms, 7×7×7 k-mesh, 13×13×13 k-mesh for the density of states, spin-polarised): 6.4 to 6.9 min each on 16 vCPUs (AMD EPYC).", "Of these, the runs added for the analysis of the shells (methods run: r²SCAN) used 1.7 vCPU-hours.", "Of these, the runs added for the analysis of the Fermi level (methods run: r²SCAN) used 1.8 vCPU-hours.", "A calculation may also rest on runs that weren't added for it."]}}